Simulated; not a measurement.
{"material": "Cmc2₁ Ag₂GeS₃(100) on R-3m BaTiF₆(11-20)", "family": "junctions of semiconductors and insulators", "design": {"substrate": "BaTiF6", "film": "Ag2GeS3", "fit": 1}, "method": "One abrupt interface between two stoichiometric slabs in vacuum, at 0 K, with the film strained to the substrate. Indices are on the axes of each space group's standard setting. Each crystal was relaxed beforehand in r²SCAN+rVV10 in VASP. The learned potential PET-MAD ranked its faces and endings, and with D3 chose the arrangement, and but for magnetic metals and some other magnets set the film's thinning and inner displacements and each slab's far face, which DFT holds as they are. r²SCAN+rVV10 in our DFT code (PAW, 480 eV, dipole correction) relaxed up to 6 Å on each side of the interface, and the same atoms of each slab alone, for up to three pairs of endings. The values are those of the pair with the highest work of separation less the cost of its two cuts, which is the potential's less what the bare slabs gain in DFT. Band edges are those of the unstrained bulk crystals in HSE06, plus any spin–orbit shift from r²SCAN in VASP, lined up by the atoms' potentials in each slab's middle, and followed to the interface along any field there.", "check_against_measurements": {"summary": "The valence offsets were compared with published measurements on 103 pairs, whatever face was measured, and the conduction offsets on 40, many of them derived from measured gaps. They were 0.91 and 0.93 eV off (root mean square). Half of the valence offsets were within 0.38 eV, but 19 missed by over 1 eV, and the worst by 3.9 eV. Sorted afterwards, those with a face that is said to be made neutral by a partly filled plane, or with a warning of a field, did no better than predicting no change, and those with a gap of over 6 eV were about 1.2 eV off. The work and the dipole are unchecked. About a fifth of the library was added after this comparison: most of its magnets, ordered alloys and semimetals, every crystal of over 24 atoms, and those with Pr, Nd or a noble gas.", "properties": {"valence offset": {"bar": "missed, with a mean error in a change of 0.92 eV, against a bar of 0.35 and 1.76 for predicting no change", "least_change_taken_as_resolved": "0.95 eV"}, "conduction offset": {"bar": "missed, with a mean error in a change of 0.70 eV, against a bar of 0.35 and 1.42 for predicting no change", "least_change_taken_as_resolved": "0.95 eV"}}}, "warnings": ["Nothing tests how far the two crystals would react in time, or whether this interface could be grown. Other faces, endings or oxygen contents can give very different values."], "substrate": {"formula": "BaTiF6", "space_group": "R-3m", "lattice_lengths_A": [7.346, 7.346, 7.177], "face": "(11-20)", "cells_in_the_ending": 1, "outer_planes_before_relaxing": "F₂, BaTiF₂ at 1.3 Å, F₂ at 2.6 Å", "on_the_relaxed_bare_face": "each element's outermost atom lies at a depth of 0.0 Å for F, 1.2 Å for Ti and 1.4 Å for Ba", "hse06_gap_eV": 6.64, "r2scan_rvv10_gap_without_spin_orbit_coupling_eV": 4.98, "spin_orbit_coupling_included": true, "bare_ionisation_energy_eV": 10.69, "bare_electron_affinity_eV": 4.05}, "film": {"formula": "Ag2GeS3", "space_group": "Cmc2_1", "lattice_lengths_A": [11.71, 6.995, 6.43], "face": "(100)", "cells_in_the_ending": 1, "outer_planes_before_relaxing": "Ag₂S₂, Ge₂S₂ at 1.8 Å", "on_the_relaxed_bare_face": "each element's outermost atom lies at a depth of 0.0 Å for S, 0.7 Å for Ag and 1.9 Å for Ge", "note": "The lattice lengths are the unstrained crystal's, and the bare levels the strained film's.", "hse06_gap_eV": 1.62, "r2scan_rvv10_gap_without_spin_orbit_coupling_eV": 0.92, "spin_orbit_coupling_included": true, "bare_ionisation_energy_eV": 6.22, "bare_electron_affinity_eV": 4.6}, "fit": "2 cells of Ag₂GeS₃(100) on 3 of BaTiF₆(11-20), with [010] along [0001], in 91.3 Å² and 216 atoms; the film is strained by +2.6% and −1.1% in the plane and −1.2% along its normal", "values": {"valence_offset_eV": 4.52, "conduction_offset_eV": -0.5, "work_of_separation_J_per_m2": 0.2, "shortest_distance_across_A": 2.72, "interface_dipole_eV": 0.05, "alignment": "straddling (type I), with the lower conduction edge in Ag₂GeS₃ and the higher valence edge in Ag₂GeS₃"}, "standard_errors": {}, "definitions": {"valence_offset_eV": "The film's valence edge less the substrate's.", "conduction_offset_eV": "The film's conduction edge less the substrate's.", "work_of_separation_J_per_m2": "The energy to part the interface into two relaxed slabs, with the film still strained.", "shortest_distance_across_A": "The shortest distance between an atom of the substrate and one of the film.", "interface_dipole_eV": "How far joining raises the film's levels against the substrate's, from where a common vacuum level puts them."}, "search": ["the learned potential PET-MAD, with D3's dispersion, relaxed 32 placings, and has a work of separation of 0.23 J/m² for this one", "BaTiF₆ ends, before relaxing and in one cell of its face, in F₂, BaTiF₂ at 1.3 Å, F₂ at 2.6 Å", "Ag₂GeS₃ ends, before relaxing and in one cell of its face, in Ag₂S₂, Ge₂S₂ at 1.8 Å"], "other_endings": [], "bonding": "shortest distance across 2.72 Å (S–F, the film's atom first); contacts within 1.17 times their covalent radii and 0.7 Å of both atoms' shortest: none", "structure": {"cell_A": [[3.526, 6.251, 0.0], [-11.082, 6.251, 0.0], [0.0, 0.0, 56.0]], "symbols": "F F Ba Ti F F F F F F Ba Ti F F F F F F Ba Ti F F F F F F Ba Ti F F F F F F Ba Ti F F F F F F Ba Ti F F F F F F Ba Ti F F F F F F Ba Ti F F F F F F Ba Ti F F F F F F Ba Ti F F F F F F Ba Ti F F F F F F Ba Ti F F F F F F Ba Ti F F F F F F Ba Ti F F F F F F Ba Ti F F F F S S Ag Ag Ge Ge S S Ag Ag S S S S Ag Ag Ge Ge S S Ag Ag S S S S Ag Ag Ge Ge S S Ag Ag S S S S Ag Ag Ge Ge S S Ag Ag S S S S Ag Ag Ge Ge S S Ag Ag S S S S Ag Ag Ge Ge S S Ag Ag S S S S Ag Ag Ge Ge S S Ag Ag S S S S Ag Ag Ge Ge S S Ag Ag S S", "substrate_atoms": 120, "positions_from_the_learned_potential_A": [[-6.82, 3.91, 7.58], [-5.6, 8.59, 7.59], [-11.08, 6.25, 8.99], [-4.45, 9.38, 8.77], [-3.58, 7.69, 8.79], [-5.31, 11.06, 8.79], [-5.6, 8.74, 10.15], [-3.29, 10.01, 10.15], [-2.58, 6.87, 11.29], [-9.85, 5.63, 11.29], [-6.88, 9.38, 12.58], [-8.65, 6.25, 12.58], [-7.9, 4.53, 12.58], [-4.52, 7.97, 12.58], [-9.85, 5.63, 13.88], [-2.57, 6.87, 13.88], [-3.24, 9.99, 14.96], [-5.66, 8.76, 14.96], [-7.56, 12.5, 16.26], [-4.45, 9.38, 16.26], [-3.7, 7.66, 16.26], [-5.2, 11.1, 16.26], [-5.66, 8.76, 17.55], [-3.24, 9.99, 17.55], [-2.57, 6.87, 18.63], [-9.85, 5.63, 18.63], [-6.89, 9.35, 19.94], [-8.62, 6.21, 19.9], [-7.89, 4.5, 19.86], [-4.53, 7.91, 20.01], [-9.76, 5.55, 21.25], [-2.52, 6.81, 21.19], [-3.42, 9.98, 22.27], [-5.76, 8.75, 22.48], [-6.21, 6.18, 23.5], [-4.45, 9.3, 23.7], [-3.69, 7.58, 23.57], [-5.19, 11.03, 23.91], [-5.45, 8.58, 25.08], [-3.07, 9.89, 24.77], [-8.17, 10.16, 7.58], [0.61, 2.34, 7.59], [-1.34, 6.25, 8.99], [-9.32, 9.38, 8.77], [-8.45, 7.69, 8.79], [0.9, 4.81, 8.79], [0.62, 2.49, 10.15], [-8.16, 10.01, 10.15], [-7.45, 6.87, 11.29], [-0.11, 5.63, 11.29], [-0.67, 3.13, 12.58], [1.09, 6.25, 12.58], [1.84, 4.53, 12.58], [-9.39, 7.97, 12.58], [-0.12, 5.63, 13.88], [-7.44, 6.87, 13.88], [-8.11, 9.99, 14.96], [0.56, 2.51, 14.96], [-1.34, 6.25, 16.26], [-9.32, 9.38, 16.26], [-8.57, 7.66, 16.26], [1.02, 4.84, 16.26], [0.56, 2.51, 17.55], [-8.11, 9.99, 17.55], [-7.44, 6.87, 18.63], [-0.12, 5.63, 18.63], [-0.67, 3.1, 19.97], [1.11, 6.22, 19.9], [1.84, 4.51, 19.86], [-9.39, 7.91, 20.01], [-0.04, 5.56, 21.25], [-7.38, 6.79, 21.19], [-8.29, 10.07, 22.24], [0.54, 2.54, 22.42], [-11.02, 6.27, 23.46], [-9.28, 9.39, 23.69], [-8.42, 7.71, 23.59], [0.93, 4.8, 23.88], [0.78, 2.33, 24.98], [-7.94, 10.16, 24.71], [-1.96, 3.91, 7.58], [-0.74, 8.59, 7.59], [-6.21, 6.25, 8.99], [-3.1, 3.13, 8.77], [-2.24, 1.44, 8.79], [-3.97, 4.81, 8.79], [-4.25, 2.49, 10.15], [-1.95, 3.76, 10.15], [2.29, 6.87, 11.29], [-4.98, 5.63, 11.29], [-2.02, 9.38, 12.58], [-3.78, 6.25, 12.58], [-3.03, 4.53, 12.58], [0.35, 7.97, 12.58], [-4.98, 5.63, 13.88], [2.3, 6.87, 13.88], [-1.9, 3.74, 14.96], [-4.31, 2.51, 14.96], [-6.21, 6.25, 16.26], [-3.11, 3.13, 16.26], [-2.36, 1.41, 16.26], [-3.85, 4.84, 16.26], [-4.31, 2.51, 17.55], [-1.9, 3.74, 17.55], [2.3, 6.87, 18.63], [-4.98, 5.63, 18.63], [-2.0, 9.34, 19.96], [-3.76, 6.22, 19.9], [-3.02, 4.51, 19.9], [0.34, 7.92, 20.0], [-4.9, 5.55, 21.25], [2.33, 6.83, 21.2], [-2.04, 3.76, 22.41], [-4.34, 2.47, 22.54], [-1.35, 6.2, 23.53], [-3.1, 3.09, 23.84], [-2.22, 1.42, 23.74], [-3.98, 4.76, 23.91], [-0.64, 8.52, 25.12], [-1.88, 3.85, 24.98], [-4.12, 3.4, 48.42], [0.16, 4.5, 48.41], [-1.74, 3.09, 47.77], [-9.41, 8.89, 47.76], [0.15, 5.62, 46.55], [-1.54, 9.09, 46.55], [-1.83, 6.83, 46.5], [1.94, 7.04, 46.5], [-9.08, 9.02, 44.72], [-1.67, 2.73, 44.72], [0.12, 4.46, 44.7], [-4.09, 3.47, 44.7], [-2.36, 6.7, 42.57], [-1.74, 1.3, 42.57], [-0.0, 5.79, 42.49], [-7.28, 12.25, 42.49], [-1.66, 2.46, 40.74], [-3.32, 6.03, 40.74], [-3.6, 3.75, 40.74], [0.12, 3.89, 40.74], [-7.28, 12.26, 38.98], [-0.01, 5.78, 38.98], [-1.74, 1.3, 38.9], [-2.36, 6.71, 38.9], [-4.12, 3.57, 36.78], [0.03, 4.42, 36.79], [-1.76, 2.66, 36.71], [-9.04, 9.12, 36.71], [0.1, 5.58, 34.95], [-5.08, 2.9, 34.95], [-1.83, 6.88, 34.95], [1.88, 7.02, 34.96], [-9.05, 9.13, 33.2], [-1.77, 2.66, 33.2], [0.02, 4.42, 33.12], [-4.12, 3.58, 33.12], [-2.37, 6.63, 30.97], [-1.72, 1.37, 30.97], [0.04, 5.9, 30.98], [-7.44, 12.17, 31.02], [-1.64, 2.52, 29.09], [-3.3, 5.99, 29.09], [-3.61, 3.72, 28.97], [0.17, 3.9, 29.29], [-7.62, 11.98, 28.0], [0.14, 6.1, 27.92], [-1.53, 1.34, 27.27], [-2.24, 6.54, 27.26], [-9.66, 6.53, 48.42], [-5.38, 7.63, 48.41], [-7.28, 6.21, 47.77], [-3.87, 5.76, 47.76], [-5.39, 8.74, 46.55], [-7.08, 12.22, 46.55], [-7.37, 9.95, 46.5], [-3.6, 10.16, 46.5], [-3.54, 5.89, 44.72], [-7.21, 5.86, 44.72], [-5.42, 7.58, 44.7], [-9.63, 6.6, 44.7], [-7.9, 9.83, 42.57], [-7.28, 4.42, 42.57], [-5.54, 8.91, 42.49], [-1.74, 9.12, 42.49], [-7.2, 5.58, 40.74], [-8.86, 9.16, 40.74], [-9.14, 6.88, 40.74], [-5.42, 7.02, 40.74], [-1.74, 9.13, 38.98], [-5.55, 8.91, 38.98], [-7.28, 4.42, 38.9], [-7.9, 9.83, 38.9], [-9.66, 6.7, 36.78], [-5.51, 7.55, 36.79], [-7.3, 5.79, 36.71], [-3.5, 6.0, 36.71], [-5.44, 8.71, 34.95], [-10.62, 6.03, 34.95], [-7.37, 10.01, 34.95], [-3.66, 10.14, 34.96], [-3.5, 6.0, 33.2], [-7.31, 5.78, 33.2], [-5.52, 7.55, 33.12], [-9.66, 6.71, 33.12], [-7.78, 9.74, 31.07], [-7.07, 4.45, 30.99], [-5.34, 8.97, 30.89], [-1.62, 9.02, 30.82], [-7.1, 5.72, 29.22], [-8.84, 9.08, 29.29], [-9.13, 6.83, 29.38], [-5.32, 7.15, 29.07], [-2.5, 8.91, 27.34], [-5.64, 9.81, 27.46], [-7.11, 4.8, 27.25], [-8.02, 9.6, 27.36]], "relaxed_positions_A": [[-6.82, 3.91, 7.58], [-5.6, 8.59, 7.59], [-11.08, 6.25, 8.99], [-4.45, 9.38, 8.77], [-3.58, 7.69, 8.79], [-5.31, 11.06, 8.79], [-5.6, 8.74, 10.15], [-3.29, 10.01, 10.15], [-2.58, 6.87, 11.29], [-9.85, 5.63, 11.29], [-6.88, 9.38, 12.58], [-8.65, 6.25, 12.58], [-7.9, 4.53, 12.58], [-4.52, 7.97, 12.58], [-9.85, 5.63, 13.88], [-2.57, 6.87, 13.88], [-3.24, 9.99, 14.96], [-5.66, 8.76, 14.96], [-7.56, 12.5, 16.26], [-4.45, 9.38, 16.26], [-3.7, 7.66, 16.26], [-5.2, 11.1, 16.26], [-5.66, 8.76, 17.55], [-3.24, 9.99, 17.55], [-2.57, 6.87, 18.63], [-9.85, 5.63, 18.63], [-6.89, 9.35, 19.97], [-8.62, 6.21, 19.9], [-7.9, 4.49, 19.84], [-4.52, 7.92, 20.0], [-9.76, 5.55, 21.25], [-2.51, 6.8, 21.18], [-3.43, 9.99, 22.22], [-5.76, 8.76, 22.43], [-6.2, 6.18, 23.54], [-4.45, 9.31, 23.67], [-3.69, 7.58, 23.5], [-5.19, 11.04, 23.87], [-5.47, 8.55, 25.01], [-3.05, 9.88, 24.7], [-8.17, 10.16, 7.58], [0.61, 2.34, 7.59], [-1.34, 6.25, 8.99], [-9.32, 9.38, 8.77], [-8.45, 7.69, 8.79], [0.9, 4.81, 8.79], [0.62, 2.49, 10.15], [-8.16, 10.01, 10.15], [-7.45, 6.87, 11.29], [-0.11, 5.63, 11.29], [-0.67, 3.13, 12.58], [1.09, 6.25, 12.58], [1.84, 4.53, 12.58], [-9.39, 7.97, 12.58], [-0.12, 5.63, 13.88], [-7.44, 6.87, 13.88], [-8.11, 9.99, 14.96], [0.56, 2.51, 14.96], [-1.34, 6.25, 16.26], [-9.32, 9.38, 16.26], [-8.57, 7.66, 16.26], [1.02, 4.84, 16.26], [0.56, 2.51, 17.55], [-8.11, 9.99, 17.55], [-7.44, 6.87, 18.63], [-0.12, 5.63, 18.63], [-0.68, 3.1, 19.99], [1.11, 6.21, 19.91], [1.83, 4.51, 19.83], [-9.39, 7.91, 19.99], [-0.03, 5.57, 21.25], [-7.38, 6.78, 21.19], [-8.3, 10.07, 22.17], [0.54, 2.53, 22.38], [-11.02, 6.29, 23.49], [-9.27, 9.4, 23.66], [-8.43, 7.7, 23.55], [0.96, 4.82, 23.84], [0.77, 2.35, 24.94], [-7.89, 10.15, 24.62], [-1.96, 3.91, 7.58], [-0.74, 8.59, 7.59], [-6.21, 6.25, 8.99], [-3.1, 3.13, 8.77], [-2.24, 1.44, 8.79], [-3.97, 4.81, 8.79], [-4.25, 2.49, 10.15], [-1.95, 3.76, 10.15], [2.29, 6.87, 11.29], [-4.98, 5.63, 11.29], [-2.02, 9.38, 12.58], [-3.78, 6.25, 12.58], [-3.03, 4.53, 12.58], [0.35, 7.97, 12.58], [-4.98, 5.63, 13.88], [2.3, 6.87, 13.88], [-1.9, 3.74, 14.96], [-4.31, 2.51, 14.96], [-6.21, 6.25, 16.26], [-3.11, 3.13, 16.26], [-2.36, 1.41, 16.26], [-3.85, 4.84, 16.26], [-4.31, 2.51, 17.55], [-1.9, 3.74, 17.55], [2.3, 6.87, 18.63], [-4.98, 5.63, 18.63], [-2.0, 9.34, 19.99], [-3.76, 6.22, 19.91], [-3.03, 4.5, 19.88], [0.35, 7.92, 19.98], [-4.91, 5.56, 21.25], [2.35, 6.81, 21.18], [-2.03, 3.77, 22.36], [-4.33, 2.48, 22.47], [-1.35, 6.21, 23.55], [-3.09, 3.09, 23.79], [-2.23, 1.41, 23.65], [-3.95, 4.76, 23.85], [-0.64, 8.51, 25.03], [-1.85, 3.84, 24.91], [-4.1, 3.41, 48.34], [0.18, 4.51, 48.33], [-1.72, 3.09, 47.68], [-9.39, 8.89, 47.68], [0.17, 5.62, 46.47], [-1.52, 9.1, 46.47], [-1.81, 6.83, 46.41], [1.96, 7.04, 46.42], [-9.06, 9.02, 44.64], [-1.65, 2.73, 44.64], [0.14, 4.46, 44.61], [-4.07, 3.48, 44.62], [-2.34, 6.7, 42.49], [-1.72, 1.3, 42.49], [0.02, 5.79, 42.41], [-7.26, 12.25, 42.41], [-1.64, 2.46, 40.66], [-3.3, 6.03, 40.65], [-3.57, 3.76, 40.65], [0.14, 3.9, 40.66], [-7.26, 12.26, 38.9], [0.02, 5.79, 38.9], [-1.72, 1.3, 38.82], [-2.34, 6.71, 38.82], [-4.1, 3.58, 36.7], [0.05, 4.42, 36.71], [-1.74, 2.67, 36.63], [-9.02, 9.13, 36.62], [0.12, 5.59, 34.87], [-5.06, 2.91, 34.87], [-1.81, 6.88, 34.87], [1.9, 7.02, 34.87], [-9.02, 9.13, 33.12], [-1.75, 2.66, 33.11], [0.04, 4.43, 33.04], [-4.1, 3.58, 33.04], [-2.36, 6.66, 30.87], [-1.75, 1.37, 30.89], [0.03, 5.84, 30.91], [-7.43, 12.21, 30.99], [-1.65, 2.49, 29.0], [-3.31, 6.0, 29.01], [-3.62, 3.73, 28.87], [0.14, 3.9, 29.16], [-7.6, 11.99, 27.99], [0.04, 6.12, 27.89], [-1.58, 1.28, 27.19], [-2.29, 6.59, 27.16], [-9.64, 6.53, 48.34], [-5.36, 7.63, 48.33], [-7.26, 6.22, 47.68], [-3.85, 5.77, 47.68], [-5.37, 8.74, 46.47], [-7.06, 12.22, 46.47], [-7.35, 9.96, 46.41], [-3.58, 10.17, 46.42], [-3.52, 5.89, 44.64], [-7.19, 5.86, 44.64], [-5.4, 7.58, 44.61], [-9.61, 6.6, 44.62], [-7.88, 9.83, 42.49], [-7.26, 4.42, 42.49], [-5.52, 8.92, 42.41], [-1.72, 9.13, 42.41], [-7.18, 5.59, 40.66], [-8.84, 9.16, 40.65], [-9.12, 6.88, 40.65], [-5.4, 7.02, 40.66], [-1.72, 9.13, 38.9], [-5.53, 8.91, 38.9], [-7.26, 4.43, 38.82], [-7.88, 9.83, 38.82], [-9.64, 6.7, 36.7], [-5.49, 7.55, 36.71], [-7.28, 5.79, 36.63], [-3.48, 6.0, 36.62], [-5.42, 8.71, 34.87], [-10.6, 6.03, 34.87], [-7.35, 10.01, 34.87], [-3.64, 10.15, 34.87], [-3.48, 6.01, 33.12], [-7.29, 5.79, 33.11], [-5.5, 7.55, 33.04], [-9.64, 6.71, 33.04], [-7.79, 9.77, 30.98], [-7.1, 4.45, 30.9], [-5.36, 8.95, 30.83], [-1.6, 9.07, 30.74], [-7.12, 5.74, 29.14], [-8.85, 9.1, 29.2], [-9.15, 6.86, 29.29], [-5.34, 7.16, 29.0], [-2.47, 8.97, 27.46], [-5.6, 9.73, 27.57], [-7.14, 4.82, 27.17], [-8.0, 9.62, 27.29]], "largest_force_eV_per_A": 0.038}, "notes_on_the_results": {"warnings": ["Alone, the slab of BaTiF₆ carries a field, by which its bare levels were moved 0.12 eV."]}, "run_times": ["structure search with the learned potential PET-MAD and D3 (216 atoms): 518 s on 16 vCPUs (AMD EPYC).", "r²SCAN+rVV10 potentials and edges of a bulk crystal in our DFT code, 2 runs (8 to 12 atoms): 5 to 7 s each on 16 vCPUs (AMD EPYC).", "HSE06 band edges of a bulk crystal in our DFT code, 2 runs (8 to 12 atoms): 7 to 14 s each on 16 vCPUs (AMD EPYC).", "r²SCAN+rVV10 relaxation of a slab in our DFT code, 3 runs (96 to 216 atoms): 107 to 1,243 s each on 16 vCPUs (AMD EPYC, Intel Xeon).", "r²SCAN+rVV10 single point of a slab in our DFT code, 3 runs (96 to 216 atoms): 74 to 768 s each on 16 vCPUs (Intel Xeon)."]}